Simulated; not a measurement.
{"series": "Wet etching by HF₂⁻, with 2 further water molecules: Si(SiH₃)–SiH₃, with H or F on the centre", "what_changes": "the number of F groups on the centre", "about": "These values are gathered from the members' own records, and the series may have further members that aren't given here. A pair of members is compared in the methods that have both. The methods disagree on it if two put it in opposite orders, each by more than any stated margin, and it's otherwise too close to tell if one is within that margin. Signs are counted likewise. A percentage is null where the mean size is within the margin. Agreement between methods doesn't show that they're right.", "quantities": [{"quantity": "the free-energy barrier at 25 °C, in kJ/mol, as the largest rise from the separate reactants, their complex or an intermediate", "methods_and_checks": ["Each cluster is a free molecule, whose name gives the bond that breaks after a dash, or as atoms 1 and 2 of its SMILES, and one step's rate isn't a film's etch rate. The functionals' values are def2-TZVPD single points by PySCF 2.15.1, in SMD water unless another continuum is named, on B3LYP-D4's structures, which a learned potential proposed, and with B3LYP-D4's vibrations. Any CCSD(T) is Psi4 1.11's DLPNO, with MP2's correction to the basis limit and ωB97M-V's solvation. The separate reactants are the cluster alone, and the etchant with its waters, each at 1 mol/L but for water, which is pure. Every method's barrier is along the path whose top is the lowest found by ωB97M-V, though it may start from a minimum beside that path, and every method's highest free energy is on that same path, which needn't be the lowest by the other methods. These calculations missed their check against measurements. ωB97M-V's barriers are 13 kJ/mol (17%) off on average for molecules in water, and order 49 of 53 clearly different pairs rightly, but its differences are about as far off as the measured ones are large. Against films' etch rates it's 27 kJ/mol (30%) off for Si, Ge and their compounds, and 44 (54%) too low for metals' oxides. It orders only 24 of 35 clear pairs of films rightly, and wrongly makes nitride faster than silica in dilute HF, and Ge slower than Si in H₂O₂."], "members": [{"member": "SiH₂(SiH₃)–SiH₃", "note": "Associative.", "ωB97M-V": 105.5, "PBE0-D3(BJ)": 115.6, "r²SCAN-D4": 104.2, "LC-ωPBE-D3(BJ)": 126.2, "CCSD(T)": 124.3, "ωB97M-V in C-PCM": 105.3}, {"member": "Si(SiH₃)F₂–SiH₃", "note": "Associative. Its record lists a doubt.", "ωB97M-V": 63.7, "PBE0-D3(BJ)": 73.7, "r²SCAN-D4": 62.2, "LC-ωPBE-D3(BJ)": 88.4, "CCSD(T)": 75.5, "ωB97M-V in C-PCM": 63.4}], "agreement": {"margin": 4.0, "all methods": {"on_each_member's_sign": {"agree": 2, "disagree": 0}, "on_each_pair's_order": {"agree": 1, "disagree": 0}}, "PBE0-D3(BJ) against ωB97M-V": {"on_each_member's_sign": {"agree": 2, "disagree": 0}, "on_each_pair's_order": {"agree": 1, "disagree": 0}, "mean_difference": 10.0, "mean_absolute_difference_as_percent_of_the_mean_size": 11.9, "mean_absolute_difference_in_changes_between_members_as_percent_of_their_mean_size": 0.2}, "r²SCAN-D4 against ωB97M-V": {"on_each_member's_sign": {"agree": 2, "disagree": 0}, "on_each_pair's_order": {"agree": 1, "disagree": 0}, "mean_difference": -1.4, "mean_absolute_difference_as_percent_of_the_mean_size": 1.7, "mean_absolute_difference_in_changes_between_members_as_percent_of_their_mean_size": 0.5}, "LC-ωPBE-D3(BJ) against ωB97M-V": {"on_each_member's_sign": {"agree": 2, "disagree": 0}, "on_each_pair's_order": {"agree": 1, "disagree": 0}, "mean_difference": 22.7, "mean_absolute_difference_as_percent_of_the_mean_size": 26.8, "mean_absolute_difference_in_changes_between_members_as_percent_of_their_mean_size": 9.6}, "CCSD(T) against ωB97M-V": {"on_each_member's_sign": {"agree": 2, "disagree": 0}, "on_each_pair's_order": {"agree": 1, "disagree": 0}, "mean_difference": 15.3, "mean_absolute_difference_as_percent_of_the_mean_size": 18.1, "mean_absolute_difference_in_changes_between_members_as_percent_of_their_mean_size": 16.7}, "ωB97M-V in C-PCM against ωB97M-V": {"on_each_member's_sign": {"agree": 2, "disagree": 0}, "on_each_pair's_order": {"agree": 1, "disagree": 0}, "mean_difference": -0.25, "mean_absolute_difference_as_percent_of_the_mean_size": 0.3, "mean_absolute_difference_in_changes_between_members_as_percent_of_their_mean_size": 0.2}}}, {"quantity": "the path's highest free energy above the separate reactants at 25 °C, in kJ/mol", "methods_and_checks": ["Each cluster is a free molecule, whose name gives the bond that breaks after a dash, or as atoms 1 and 2 of its SMILES, and one step's rate isn't a film's etch rate. The functionals' values are def2-TZVPD single points by PySCF 2.15.1, in SMD water unless another continuum is named, on B3LYP-D4's structures, which a learned potential proposed, and with B3LYP-D4's vibrations. Any CCSD(T) is Psi4 1.11's DLPNO, with MP2's correction to the basis limit and ωB97M-V's solvation. The separate reactants are the cluster alone, and the etchant with its waters, each at 1 mol/L but for water, which is pure. Every method's barrier is along the path whose top is the lowest found by ωB97M-V, though it may start from a minimum beside that path, and every method's highest free energy is on that same path, which needn't be the lowest by the other methods. These calculations missed their check against measurements. ωB97M-V's barriers are 13 kJ/mol (17%) off on average for molecules in water, and order 49 of 53 clearly different pairs rightly, but its differences are about as far off as the measured ones are large. Against films' etch rates it's 27 kJ/mol (30%) off for Si, Ge and their compounds, and 44 (54%) too low for metals' oxides. It orders only 24 of 35 clear pairs of films rightly, and wrongly makes nitride faster than silica in dilute HF, and Ge slower than Si in H₂O₂."], "members": [{"member": "SiH₂(SiH₃)–SiH₃", "ωB97M-V": 105.5, "PBE0-D3(BJ)": 115.6, "r²SCAN-D4": 104.2, "LC-ωPBE-D3(BJ)": 126.2, "CCSD(T)": 124.3, "ωB97M-V in C-PCM": 105.3}, {"member": "Si(SiH₃)F₂–SiH₃", "ωB97M-V": 63.7, "PBE0-D3(BJ)": 73.7, "r²SCAN-D4": 62.2, "LC-ωPBE-D3(BJ)": 88.4, "CCSD(T)": 75.5, "ωB97M-V in C-PCM": 63.4}], "agreement": {"margin": 4.0, "all methods": {"on_each_member's_sign": {"agree": 2, "disagree": 0}, "on_each_pair's_order": {"agree": 1, "disagree": 0}}, "PBE0-D3(BJ) against ωB97M-V": {"on_each_member's_sign": {"agree": 2, "disagree": 0}, "on_each_pair's_order": {"agree": 1, "disagree": 0}, "mean_difference": 10.0, "mean_absolute_difference_as_percent_of_the_mean_size": 11.9, "mean_absolute_difference_in_changes_between_members_as_percent_of_their_mean_size": 0.2}, "r²SCAN-D4 against ωB97M-V": {"on_each_member's_sign": {"agree": 2, "disagree": 0}, "on_each_pair's_order": {"agree": 1, "disagree": 0}, "mean_difference": -1.4, "mean_absolute_difference_as_percent_of_the_mean_size": 1.7, "mean_absolute_difference_in_changes_between_members_as_percent_of_their_mean_size": 0.5}, "LC-ωPBE-D3(BJ) against ωB97M-V": {"on_each_member's_sign": {"agree": 2, "disagree": 0}, "on_each_pair's_order": {"agree": 1, "disagree": 0}, "mean_difference": 22.7, "mean_absolute_difference_as_percent_of_the_mean_size": 26.8, "mean_absolute_difference_in_changes_between_members_as_percent_of_their_mean_size": 9.6}, "CCSD(T) against ωB97M-V": {"on_each_member's_sign": {"agree": 2, "disagree": 0}, "on_each_pair's_order": {"agree": 1, "disagree": 0}, "mean_difference": 15.3, "mean_absolute_difference_as_percent_of_the_mean_size": 18.1, "mean_absolute_difference_in_changes_between_members_as_percent_of_their_mean_size": 16.7}, "ωB97M-V in C-PCM against ωB97M-V": {"on_each_member's_sign": {"agree": 2, "disagree": 0}, "on_each_pair's_order": {"agree": 1, "disagree": 0}, "mean_difference": -0.25, "mean_absolute_difference_as_percent_of_the_mean_size": 0.3, "mean_absolute_difference_in_changes_between_members_as_percent_of_their_mean_size": 0.2}}}]}